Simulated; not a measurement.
{"formula": "La6TcCl10", "space_group": "P1", "property": "magnetic ground state among collinear orders", "method": {"name": "r²SCAN+rVV10", "program": "dft", "known_error": "On insulators without a U in our tests, it told rightly whether a magnet has a net moment or is an antiferromagnet in 124 of 135, missed measured ordered moments by 0.4 μB on average, and gave an order to 9 of 22 that really have none. Its competing phases and elements may have used any of our builds. Put on one zero, their energies agreed within 0.13 meV per atom in nine of ten, but about one magnetic run in fifty ended in another state."}, "notes": ["The moments are spins alone, and a site's is that within a sphere whose radius is about 0.4 of its atom's shortest bond.", "A label such as La1 counts that element's sites, in the structure's order."], "caution": "Some of these results are doubtful; see the notes after them.", "structure": {"cell": {"a": 7.553, "b": 8.935, "c": 8.926, "alpha": 110.16, "beta": 111.72, "gamma": 98.69}, "sites": [["La", "1a", 0, 0, 0], ["La", "1a", 0.1343, 0.3703, 0.8788], ["La", "1a", 0.3036, 0.8009, 0.7824], ["La", "1a", 0.4417, 0.156, 0.6563], ["La", "1a", 0.5873, 0.2747, 0.2004], ["La", "1a", 0.858, 0.8776, 0.4566], ["Tc", "1a", 0.2279, 0.0587, 0.8255], ["Cl", "1a", -0.0141, 0.6574, 0.86], ["Cl", "1a", 0.1422, 0.8858, 0.3106], ["Cl", "1a", 0.3042, 0.2697, 0.3445], ["Cl", "1a", 0.4322, 0.4971, 0.787], ["Cl", "1a", 0.4753, 0.577, 0.2217], ["Cl", "1a", 0.6106, 0.8716, 0.656], ["Cl", "1a", 0.6791, 0.9524, 0.1282], ["Cl", "1a", 0.7708, 0.2055, 0.535], ["Cl", "1a", 0.8346, 0.2884, 1.0002], ["Cl", "1a", 0.9622, 0.5758, 0.4312]], "relaxed_in": "r²SCAN+rVV10", "starting_structure": "a guess, made by putting other elements into another crystal's structure, and relaxing or resizing it with learned potentials"}, "values": {"magnetic_order": "antiferromagnetic", "kind_of_order_is_decided_in_this_method": true, "net_moment_μB_per_formula_unit": 0.0, "site_moments_μB": {"La1": [0.05, -0.05], "La2": [0.07, -0.07], "La3": [0.02, -0.02], "La4": [0.05, -0.05], "La5": [0.04, -0.04], "La6": [0.04, -0.04], "Tc": [0.1, -0.1]}, "list_of_orders": [{"order": "the ground state's order (spins opposed in all of the La2–Tc pairs at 2.90 Å and none at 6.29 Å)", "energy_meV_per_magnetic_atom": -4.3}, {"order": "spins opposed in all of the La4–Tc pairs at 2.82 Å, all of the La2–Tc pairs at 2.90 Å and all at 6.29 Å", "energy_meV_per_magnetic_atom": -2.9}, {"order": "spins opposed in all of the La4–Tc pairs at 2.82 Å, all of the La2–Tc pairs at 2.90 Å and none at 6.29 Å", "energy_meV_per_magnetic_atom": -2.9}, {"order": "parallel spins", "energy_meV_per_magnetic_atom": 0}]}, "ground_state": {"method": "r²SCAN+rVV10", "program": "dft", "energy_above_hull_meV_per_atom": 2}, "notes_on_the_results": {"notes": ["By their coarse meshes of k-points, the list's energies can be several meV off.", "Spins are opposed in all of the La2–Tc pairs at 2.90 Å. Each spin is spread over several atoms or lies between them. The spin density's absolute value adds up to 1.21 μB per formula unit, and the moments within atomic spheres, without their signs, to 0.38. The state that counts as parallel spins has a net moment of 1.00 μB per formula unit, though part of that state's own spin density is opposed, so that its absolute value adds up to 1.33.", "This is the lowest state found from 23 collinear starts. The list's distances and energies, per magnetic atom, are from rougher runs with fewer k-points, on the structure relaxed from parallel spins. With the full k-points, and relaxed only where that promised a gain, this state lies 4.1 meV per magnetic atom below parallel spins. Relaxing this order promised next to no gain, so its structure is the one to which the parallel start relaxed. Most of the moment lies outside the spheres of the atoms that count as magnetic, so these energies aren't couplings between those atoms' spins. The list leaves out the starts that lost their opposed spins, or that were compared only on other k-points, and some higher states. The atoms that count as magnetic here are 1/6 of the La and all of the Tc.", "In r²SCAN+rVV10, a gap as narrow as this crystal's is often half the real one, or less."]}}